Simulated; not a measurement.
{"formula": "Gd7YO12", "space_group": "I2_12_12_1", "property": "phonon spectrum", "method": {"name": "harmonic phonons by finite displacements in r²SCAN", "program": "The DFT code for the forces and phonopy 4.13 for the interpolation, with our own scripts for the force constants and sums", "known_error": "In our tests of r²SCAN on magnetic insulators, mostly with a U, the highest optical frequency at Γ, without any longitudinal shift, was typically 1% from the measured one and at worst 35% (17 crystals), and the entropy, which lacks the spins' part, up to 22% too low (4)."}, "notes": ["The force constants are from frozen waves at 5 distinct wavevectors, on a superlattice that is at least 18 Å across.", "The LO–TO splitting is from Born charges and ε∞ found by perturbation theory with PBEsol, on the crystal as relaxed in PBEsol, so the longitudinal modes and the highest frequency are less sure than the rest.", "The optical frequencies at Γ are without the shift of the longitudinal modes.", "The sums over the modes are given whether or not the crystal survives to each temperature, and leave out anharmonicity, thermal expansion and the spins' part.", "The forces are those of its calculated ferrimagnetic order at 0 K.", "An instability between the calculated wavevectors could be missed, as could a weak one to a uniform strain.", "The Debye temperature is that of a Debye spectrum with the same mean frequency, and can lie far from the usual one, which rests on the sound waves.", "The dispersion's lines are in the reciprocal axes of the conventional cell, and run from Γ up to the wave that doubles the primitive cell. A point with * is interpolated, which is least sure for the lowest branches, and can make a real mode imaginary. At ζ = 0 the longitudinal modes have their shift for that direction. Only the lowest and the highest modes are listed, and … stands for the rest.", "Wavevectors q are in the reciprocal axes of the conventional cell.", "The remaining notes are on the crystal's structure and ground state.", "The gap in r²SCAN is typically 20 to 30% too narrow, by our tests.", "r²SCAN can choose the wrong magnetic order, or give one to a crystal that really has none."], "caution": "The crystal's structure or ground state is in some doubt; see the notes after the results.", "structure": {"cell": {"a": 10.778, "b": 10.773, "c": 10.782}, "sites": [["Gd", "4a", 0.2183, 0, 0.25], ["Gd", "4a", 0.7194, 0, 0.25], ["Gd", "4b", 0.25, 0.7814, 0], ["Gd", "4c", 0, 0.25, 0.2177], ["Gd", "4c", 0, 0.25, 0.7192], ["Gd", "8d", 0.0003, 0.0013, 0.9992], ["Y", "4b", 0.25, 0.2821, 0], ["O", "8d", 0.0988, 0.1401, 0.3707], ["O", "8d", 0.1013, 0.3574, 0.8716], ["O", "8d", 0.1293, 0.0992, 0.6412], ["O", "8d", 0.1298, 0.4003, 0.1392], ["O", "8d", 0.1407, 0.3711, 0.5994], ["O", "8d", 0.1423, 0.131, 0.098]], "relaxed_in": "r²SCAN", "starting_structure": "a guess, made by putting other elements into another crystal's structure, and relaxing or resizing it with learned potentials"}, "values": {"has_imaginary_modes": false, "highest_frequency_cm-1": 587, "optical_frequencies_at_gamma_cm-1": [80, 85, 86, 87, 94, 95, 96, 97, 102, 102, 103, 105, 113, 114, 115, 120, 123, 125, 127, 132, 133, 134, 134, 139, 145, 145, 146, 146, 155, 167, 173, 177, 178, 178, 179, 179, 180, 188, 192, 198, 198, 207, 230, 232, 234, 262, 263, 264, 283, 286, 290, 290, 291, 294, 296, 298, 300, 300, 303, 303, 304, 308, 311, 324, 325, 326, 327, 327, 328, 329, 330, 335, 336, 337, 342, 356, 359, 360, 361, 361, 364, 369, 370, 370, 372, 382, 382, 383, 394, 409, 409, 410, 415, 423, 424, 426, 437, 438, 438, 449, 450, 451, 487, 510, 512, 513, 534, 536, 537, 546, 552, 554, 562, 564, 568, 570, 571], "highest_longitudinal_frequency_at_gamma_cm-1": 576, "frequencies_at_zone_boundary_cm-1": {"q = (0, 1/2, 1/2)": [52, 54, 65, 67, 77, 79, 89, 90, 93, 93, 96, 101, 102, 102, 107, 110, 116, 117, 118, 119, 120, 122, 123, 128, 129, 132, 135, 139, 141, 144, 147, 157, 159, 164, 173, 176, 180, 185, 193, 193, 195, 199, 202, 212, 214, 215, 221, 225, 263, 264, 273, 275, 280, 280, 282, 283, 286, 287, 296, 298, 300, 301, 305, 306, 314, 315, 323, 323, 325, 327, 333, 333, 337, 338, 348, 349, 352, 353, 355, 356, 363, 364, 365, 366, 371, 371, 378, 379, 380, 385, 386, 388, 410, 411, 425, 425, 430, 430, 435, 436, 442, 446, 447, 447, 501, 503, 512, 515, 528, 529, 542, 544, 551, 552, 555, 556, 573, 574, 578, 581], "q = (1/2, 0, 1/2)": [53, 54, 65, 66, 77, 78, 91, 91, 91, 95, 97, 100, 102, 106, 106, 106, 115, 116, 118, 119, 123, 124, 126, 127, 128, 129, 131, 132, 147, 147, 150, 154, 165, 165, 168, 175, 178, 183, 189, 192, 200, 201, 206, 210, 214, 219, 220, 221, 263, 265, 273, 273, 280, 282, 282, 284, 286, 288, 296, 297, 300, 303, 305, 305, 312, 314, 322, 322, 324, 327, 333, 333, 337, 339, 349, 352, 353, 354, 354, 354, 362, 364, 366, 367, 370, 371, 380, 380, 383, 383, 386, 386, 410, 412, 424, 425, 431, 432, 434, 436, 444, 445, 445, 447, 501, 501, 514, 514, 528, 530, 540, 540, 551, 552, 556, 558, 572, 572, 581, 581], "q = (1/2, 1/2, 0)": [53, 54, 65, 67, 78, 79, 90, 90, 91, 92, 97, 97, 104, 104, 107, 109, 115, 116, 119, 119, 123, 124, 125, 126, 127, 133, 136, 139, 141, 142, 147, 151, 159, 167, 175, 176, 182, 183, 190, 192, 196, 200, 205, 210, 216, 217, 220, 223, 263, 264, 273, 275, 280, 280, 280, 281, 287, 288, 297, 299, 300, 302, 304, 306, 313, 314, 322, 323, 326, 327, 333, 334, 337, 337, 350, 350, 352, 352, 354, 356, 363, 364, 366, 369, 370, 373, 377, 378, 381, 382, 384, 386, 410, 412, 424, 424, 431, 432, 435, 436, 444, 445, 446, 448, 500, 502, 514, 515, 528, 530, 542, 542, 549, 551, 557, 558, 572, 572, 580, 582], "q = (0, 0, 1)": [74, 74, 75, 76, 76, 81, 82, 84, 84, 90, 92, 94, 95, 96, 96, 106, 106, 106, 110, 112, 125, 126, 130, 135, 135, 141, 141, 145, 146, 150, 153, 159, 163, 168, 171, 171, 175, 186, 187, 189, 192, 194, 198, 211, 213, 220, 221, 222, 253, 258, 260, 265, 268, 269, 276, 280, 281, 292, 296, 296, 297, 300, 307, 310, 312, 314, 315, 320, 320, 322, 342, 342, 343, 343, 348, 348, 349, 350, 352, 360, 370, 370, 370, 371, 373, 374, 377, 380, 382, 392, 392, 393, 398, 403, 422, 425, 432, 433, 435, 443, 443, 443, 445, 450, 500, 500, 501, 534, 537, 538, 540, 543, 544, 546, 555, 558, 559, 583, 584, 587]}, "dispersion_cm-1": {"(ζ, 0, 0)": {"ζ = 0": [0, 0, 0, 80, 85, 86, 87, 94, 95, 96, 97, 102, 102, 103, 105, 113, 114, 115, "…", 562, 564, 569, 570, 570, 576], "ζ = 1/2*": [45, 46, 76, 79, 81, 84, 86, 88, 92, 92, 94, 96, 99, 101, 103, "…", 563, 565, 576, 580, 583], "ζ = 1": [74, 74, 75, 76, 76, 81, 82, 84, 84, 90, 92, 94, 95, 96, 96, 106, "…", 558, 559, 583, 584, 587]}, "(0, ζ, 0)": {"ζ = 0": [0, 0, 0, 80, 85, 86, 87, 94, 95, 96, 97, 102, 102, 103, 105, 113, 114, 115, "…", 564, 568, 570, 571, 572], "ζ = 1/2*": [45, 46, 77, 80, 80, 84, 85, 86, 92, 92, 95, 96, 99, 102, 104, "…", 563, 565, 578, 579, 580], "ζ = 1": [74, 74, 75, 76, 76, 81, 82, 84, 84, 90, 92, 94, 95, 96, 96, 106, "…", 558, 559, 583, 584, 587]}, "(0, 0, ζ)": {"ζ = 0": [0, 0, 0, 80, 85, 86, 88, 94, 95, 96, 97, 102, 102, 103, 105, 113, 114, 115, "…", 564, 569, 570, 571, 574], "ζ = 1/2*": [45, 46, 78, 79, 81, 85, 86, 88, 91, 92, 94, 96, 96, 99, 104, "…", 563, 566, 575, 579, 582], "ζ = 1": [74, 74, 75, 76, 76, 81, 82, 84, 84, 90, 92, 94, 95, 96, 96, 106, "…", 558, 559, 583, 584, 587]}}, "density_of_states": {"bin_width_cm-1": 40, "percent_of_modes": [0, 4, 12, 11, 8, 5, 5, 11, 11, 10, 7, 3, 3, 7, 4]}, "mean_frequency_cm-1": 291, "mean_frequency_by_element_cm-1": {"Gd": 143, "Y": 198, "O": 385}, "debye_temperature_of_the_mean_frequency_K": 558, "widest_gap_cm-1": 36, "branch_groups": [{"branches": 48, "range_cm-1": [0, 234], "kinetic_energy_percent": {"Gd": 84, "Y": 11}}, {"branches": 56, "range_cm-1": [253, 451], "kinetic_energy_percent": {"O": 96}}, {"branches": 16, "range_cm-1": [487, 587], "kinetic_energy_percent": {"O": 97}}], "zero_point_energy_meV_per_atom": 54.1, "vibrational_free_energy_meV_per_atom": {"50 K": 54, "100 K": 52, "200 K": 41, "298 K": 21, "600 K": -77, "1000 K": -265}, "vibrational_entropy_J_per_K_mol_atoms": {"50 K": 1.7, "100 K": 6.0, "200 K": 15.3, "298 K": 22.9, "600 K": 38.7, "1000 K": 51.0}, "isochoric_heat_capacity_J_per_K_mol_atoms": {"50 K": 3.7, "100 K": 9.4, "200 K": 17.2, "298 K": 20.7, "600 K": 23.7, "1000 K": 24.5}, "isochoric_specific_heat_at_298_K_J_per_g_K": 0.3, "mean_on_site_force_constant_N_per_m": {"Gd": 233, "Y": 238, "O": 150}, "rms_displacement_along_one_axis_at_298_K_Å": {"Gd": 0.065, "Y": 0.064, "O": 0.078}, "rms_displacement_along_one_axis_at_0_K_Å": {"Gd": 0.03, "Y": 0.034, "O": 0.056}, "rms_displacement_by_axis_at_298_K_Å": {"Gd": {"a": 0.065, "b": 0.065, "c": 0.065}, "Y": {"a": 0.063, "b": 0.064, "c": 0.064}, "O": {"a": 0.078, "b": 0.078, "c": 0.078}}}, "ground_state": {"method": "r²SCAN", "program": "dft", "energy_above_hull_meV_per_atom": 1, "magnetic_order": "ferrimagnetic", "kind_of_order_is_decided_in_this_method": false}, "notes_on_the_results": {"notes": ["The zone's boundary is listed only where a wave doubles the cell. The softest mode there has 90% of its kinetic energy on Gd and 10% on O. Gd moves furthest.", "The remaining notes are on the crystal's structure and ground state.", "The magnetic order is undecided, since the lowest states are too close to rank with confidence."]}, "run_times": {"this_property": ["r²SCAN single point, 280 runs (spin-polarised): from 64 s (40 atoms, 32 k-points) to 4.2 min (80 atoms, 16 k-points) on 16 vCPUs, summing to 13 h.", "PBEsol single point, 2 runs (40 atoms, spin-polarised): 32 s (3×3×3 k-mesh) and 61 s (72 k-points) on 16 vCPUs (AMD EPYC).", "PBEsol relaxation (40 atoms, 3×3×3 k-mesh, spin-polarised, 6 steps): 45 s on 16 vCPUs (AMD EPYC).", "PBEsol single point with band energies, 2 runs (40 atoms, 72 k-points, spin-polarised): 79 s (bands at 8 k-points) and 2.1 min (bands at 38 k-points) on 16 vCPUs (AMD EPYC).", "PBEsol DFPT permittivity and Born charges with their ground state (40 atoms, 3×3×3 k-mesh, further k-points of its own for the field's response, spin-polarised): 3.2 min on 16 vCPUs (AMD EPYC).", "phonopy, phonon spectrum and thermal properties from given force constants (40 atoms): 17 s on 4 vCPUs (Intel Xeon).", "phonopy, phonon density of states from given force constants (40 atoms): 5 s on 4 vCPUs (Intel Xeon).", "phonopy, phonon dispersion from given force constants (40 atoms): 3 s on 4 vCPUs (AMD EPYC).", "Together these used 218 vCPU-hours."]}}